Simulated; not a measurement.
{"material": "Fm-3m CdF₂(110) on Pmc2₁ AlGaN₂(100) [wurtzite (11-20)]", "family": "junctions of semiconductors and insulators", "design": {"substrate": "AlGaN2", "film": "CdF2", "fit": 1}, "method": "One abrupt interface between two stoichiometric slabs in vacuum, at 0 K, with the film strained to the substrate. Indices are on the axes of each space group's standard setting. Each crystal was relaxed beforehand in r²SCAN+rVV10 in VASP. The learned potential PET-MAD ranked its faces and endings, and with D3 chose the arrangement, and but for magnetic metals and some other magnets set the film's thinning and inner displacements and each slab's far face, which DFT holds as they are. r²SCAN+rVV10 in our DFT code (PAW, 480 eV, dipole correction) relaxed up to 6 Å on each side of the interface, and the same atoms of each slab alone, for up to three pairs of endings. The values are those of the pair with the highest work of separation less the cost of its two cuts, which is the potential's less what the bare slabs gain in DFT. Band edges are those of the unstrained bulk crystals in HSE06, plus any spin–orbit shift from r²SCAN in VASP, lined up by the atoms' potentials in each slab's middle, and followed to the interface along any field there.", "check_against_measurements": {"summary": "The valence offsets were compared with published measurements on 103 pairs, whatever face was measured, and the conduction offsets on 40, many of them derived from measured gaps. They were 0.91 and 0.93 eV off (root mean square). Half of the valence offsets were within 0.38 eV, but 19 missed by over 1 eV, and the worst by 3.9 eV. Sorted afterwards, those with a face that is said to be made neutral by a partly filled plane, or with a warning of a field, did no better than predicting no change, and those with a gap of over 6 eV were about 1.2 eV off. The work and the dipole are unchecked. About a fifth of the library was added after this comparison: most of its magnets, ordered alloys and semimetals, every crystal of over 24 atoms, and those with Pr, Nd or a noble gas.", "properties": {"valence offset": {"bar": "missed, with a mean error in a change of 0.92 eV, against a bar of 0.35 and 1.76 for predicting no change", "least_change_taken_as_resolved": "0.95 eV"}, "conduction offset": {"bar": "missed, with a mean error in a change of 0.70 eV, against a bar of 0.35 and 1.42 for predicting no change", "least_change_taken_as_resolved": "0.95 eV"}}}, "known_limit": "Our DFT code often warns that a k-mesh, which is shifted off Γ, lacks the crystal's symmetry. For 107 bulk crystals with that warning, the HSE06 gaps were within 0.1 eV of VASP's. Its effect on the slabs is untested.", "warnings": ["Under this face, AlGaN₂'s ordered cell has planes with unlike shares of Ga and Al, where a random alloy's are alike. So its bare levels and the values belong to this ordering and ending, and needn't be the alloy's.", "AlGaN₂ is a small ordered cell, which stands for a crystal whose mixed atoms are usually disordered. Its gap and band edges may differ from a random one's by a few tenths of an eV.", "Nothing tests how far the two crystals would react in time, or whether this interface could be grown. Other faces, endings or oxygen contents can give very different values."], "caution": "Some of these results are doubtful; see the notes after them.", "substrate": {"formula": "AlGaN2", "space_group": "Pmc2_1", "lattice_lengths_A": [3.141, 5.435, 5.088], "face": "(100)", "cells_in_the_ending": 1, "outer_planes_before_relaxing": "Al₂N₂, Ga₂N₂ at 1.6 Å", "on_the_relaxed_bare_face": "each element's outermost atom lies at a depth of 0.0 Å for N, 0.2 Å for Al and 1.5 Å for Ga", "hse06_gap_eV": 4.39, "r2scan_rvv10_gap_without_spin_orbit_coupling_eV": 3.55, "spin_orbit_coupling_included": true, "bare_ionisation_energy_eV": 6.69, "bare_electron_affinity_eV": 2.3}, "film": {"formula": "CdF2", "space_group": "Fm-3m", "lattice_lengths_A": [5.378, 5.378, 5.378], "face": "(110)", "cells_in_the_ending": 1, "outer_planes_before_relaxing": "CdF₂, CdF₂ at 1.9 Å", "on_the_relaxed_bare_face": "each element's outermost atom lies at a depth of 0.0 Å for F and 0.2 Å for Cd", "note": "The lattice lengths are the unstrained crystal's, and the bare levels the strained film's.", "hse06_gap_eV": 5.22, "r2scan_rvv10_gap_without_spin_orbit_coupling_eV": 3.74, "spin_orbit_coupling_included": true, "bare_ionisation_energy_eV": 8.99, "bare_electron_affinity_eV": 3.77}, "fit": "4 cells of CdF₂(110) on 3 of AlGaN₂(100), with [001] along [010], in 83.0 Å² and 264 atoms; the film is strained by +1.1% and +0.3% in the plane and −0.6% along its normal", "values": {"valence_offset_eV": -3.46, "conduction_offset_eV": -2.62, "work_of_separation_J_per_m2": 2.21, "shortest_distance_across_A": 1.75, "interface_dipole_eV": -1.15, "alignment": "staggered (type II), with the lower conduction edge in CdF₂ and the higher valence edge in AlGaN₂"}, "standard_errors": {}, "definitions": {"valence_offset_eV": "The film's valence edge less the substrate's.", "conduction_offset_eV": "The film's conduction edge less the substrate's.", "work_of_separation_J_per_m2": "The energy to part the interface into two relaxed slabs, with the film still strained.", "shortest_distance_across_A": "The shortest distance between an atom of the substrate and one of the film.", "interface_dipole_eV": "How far joining raises the film's levels against the substrate's, from where a common vacuum level puts them."}, "search": ["the learned potential PET-MAD, with D3's dispersion, relaxed 32 placings of 2 pairs of endings, and has a work of separation of 2.37 J/m² for this one", "AlGaN₂ ends, before relaxing and in one cell of its face, in Al₂N₂, Ga₂N₂ at 1.6 Å", "CdF₂ ends, before relaxing and in one cell of its face, in CdF₂, CdF₂ at 1.9 Å", "AlGaN₂'s indices are on its ordered cell's axes, and its (100) is the (11-20) face of its parent wurtzite"], "other_endings": ["in the same DFT with AlGaN₂ ending in Ga₂N₂, Al₂N₂ at 1.6 Å, which ranks 0.77 J/m² behind: valence offset −2.25 eV, conduction offset −1.41 eV, dipole −0.23 eV and work of separation 1.44 J/m², with a bare ionisation energy of 6.97 eV for AlGaN₂ and F–Ga nearest across (its joined cell's furthest atom, of F, moved 1.25 Å; less sure, for a rearranged joined cell and the start of a reaction or of mixing)"], "bonding": "shortest distance across 1.75 Å (F–Al, the film's atom first); contacts within 1.17 times their covalent radii and 0.7 Å of both atoms' shortest: F–Al 7.2 per nm² at 1.75–1.85 Å, Cd–N 4.8 per nm² at 2.08–2.16 Å", "structure": {"cell_A": [[0.0, 5.435, 0.0], [-15.263, 0.0, 0.0], [0.0, 0.0, 50.4]], "symbols": "Ga Ga N N Al Al N N Ga Ga N N Al Al N N Ga Ga N N Al Al N N Ga Ga N N Al Al N N Ga Ga N N Al Al N N Ga Ga N N Al Al N N Ga Ga N N Al Al N N Ga Ga N N Al Al N N Ga Ga N N Al Al N N Ga Ga N N Al Al N N Ga Ga N N Al Al N N Ga Ga N N Al Al N N Ga Ga N N Al Al N N Ga Ga N N Al Al N N Ga Ga N N Al Al N N Ga Ga N N Al Al N N Ga Ga N N Al Al N N Ga Ga N N Al Al N N Cd F F Cd F F Cd F F Cd F F Cd F F Cd F F Cd F F Cd F F Cd F F Cd F F Cd F F Cd F F Cd F F Cd F F Cd F F Cd F F Cd F F Cd F F Cd F F Cd F F Cd F F Cd F F Cd F F Cd F F Cd F F Cd F F Cd F F Cd F F Cd F F Cd F F Cd F F Cd F F Cd F F Cd F F Cd F F Cd F F Cd F F Cd F F Cd F F Cd F F", "substrate_atoms": 144, "positions_from_the_learned_potential_A": [[-5.21, 4.7, 7.25], [-7.75, 0.74, 7.25], [-7.02, 4.48, 7.07], [-9.56, 0.95, 7.07], [-7.63, 3.6, 8.58], [-5.08, 1.84, 8.58], [-9.52, 3.59, 8.61], [-6.97, 1.85, 8.61], [-5.09, 4.53, 10.21], [-7.63, 0.91, 10.21], [-7.05, 4.48, 10.18], [-9.6, 0.95, 10.18], [-7.63, 3.62, 11.76], [-5.09, 1.82, 11.76], [-9.53, 3.58, 11.76], [-6.98, 1.85, 11.76], [-5.09, 4.52, 13.33], [-7.63, 0.92, 13.33], [-7.05, 4.49, 13.33], [-9.6, 0.94, 13.33], [-7.63, 3.62, 14.9], [-5.09, 1.82, 14.9], [-9.52, 3.58, 14.9], [-6.98, 1.85, 14.9], [-5.09, 4.52, 16.47], [-7.63, 0.92, 16.47], [-7.05, 4.49, 16.47], [-9.6, 0.94, 16.47], [-7.63, 3.62, 18.04], [-5.09, 1.82, 18.04], [-9.52, 3.58, 18.04], [-6.98, 1.85, 18.04], [-5.09, 4.52, 19.61], [-7.63, 0.92, 19.61], [-7.05, 4.5, 19.59], [-9.59, 0.94, 19.59], [-7.63, 3.63, 21.18], [-5.08, 1.81, 21.15], [-9.52, 3.59, 21.16], [-6.98, 1.86, 21.16], [-5.08, 4.49, 22.78], [-7.63, 0.92, 22.75], [-7.03, 4.52, 22.72], [-9.57, 0.93, 22.72], [-7.68, 3.63, 24.26], [-5.15, 1.82, 24.2], [-9.49, 3.59, 24.29], [-6.99, 1.9, 24.25], [-0.12, 4.7, 7.25], [-2.66, 0.74, 7.25], [-1.93, 4.48, 7.07], [-4.47, 0.95, 7.07], [-2.54, 3.6, 8.58], [-15.26, 1.84, 8.58], [-4.43, 3.59, 8.61], [-1.88, 1.85, 8.61], [-0.0, 4.53, 10.21], [-2.55, 0.91, 10.21], [-1.97, 4.48, 10.18], [-4.51, 0.95, 10.18], [-2.55, 3.62, 11.76], [-0.0, 1.82, 11.76], [-4.44, 3.58, 11.76], [-1.89, 1.85, 11.76], [-0.0, 4.52, 13.33], [-2.55, 0.92, 13.33], [-1.96, 4.49, 13.33], [-4.51, 0.94, 13.33], [-2.54, 3.62, 14.9], [-0.0, 1.82, 14.9], [-4.43, 3.58, 14.9], [-1.89, 1.85, 14.9], [-0.0, 4.52, 16.47], [-2.55, 0.92, 16.47], [-1.96, 4.49, 16.47], [-4.51, 0.94, 16.47], [-2.54, 3.62, 18.04], [-0.0, 1.82, 18.04], [-4.43, 3.58, 18.04], [-1.89, 1.85, 18.04], [-15.26, 4.51, 19.61], [-2.54, 0.92, 19.63], [-1.95, 4.49, 19.6], [-4.49, 0.94, 19.58], [-2.55, 3.62, 21.18], [-15.25, 1.79, 21.17], [-4.43, 3.58, 21.14], [-1.88, 1.85, 21.2], [-15.25, 4.47, 22.75], [-2.57, 0.93, 22.8], [-1.93, 4.52, 22.74], [-4.5, 0.9, 22.67], [-2.6, 3.59, 24.23], [-0.04, 1.74, 24.22], [-4.38, 3.45, 24.19], [-1.88, 1.87, 24.36], [-10.3, 4.7, 7.25], [-12.84, 0.74, 7.25], [-12.1, 4.48, 7.07], [-14.65, 0.95, 7.07], [-12.72, 3.6, 8.58], [-10.17, 1.84, 8.58], [-14.61, 3.59, 8.61], [-12.06, 1.85, 8.61], [-10.18, 4.53, 10.21], [-12.72, 0.91, 10.21], [-12.14, 4.48, 10.18], [-14.68, 0.95, 10.18], [-12.72, 3.62, 11.76], [-10.18, 1.82, 11.76], [-14.61, 3.58, 11.76], [-12.07, 1.85, 11.76], [-10.18, 4.52, 13.33], [-12.72, 0.92, 13.33], [-12.14, 4.49, 13.33], [-14.68, 0.94, 13.33], [-12.72, 3.62, 14.9], [-10.18, 1.82, 14.9], [-14.61, 3.58, 14.9], [-12.06, 1.85, 14.9], [-10.18, 4.52, 16.47], [-12.72, 0.92, 16.47], [-12.14, 4.49, 16.47], [-14.68, 0.94, 16.47], [-12.72, 3.62, 18.04], [-10.18, 1.82, 18.04], [-14.61, 3.58, 18.04], [-12.06, 1.85, 18.04], [-10.17, 4.52, 19.62], [-12.71, 0.91, 19.62], [-12.13, 4.49, 19.6], [-14.67, 0.93, 19.59], [-12.7, 3.62, 21.18], [-10.16, 1.82, 21.18], [-14.6, 3.56, 21.16], [-12.06, 1.84, 21.19], [-10.14, 4.52, 22.8], [-12.7, 0.9, 22.79], [-12.11, 4.5, 22.74], [-14.66, 0.87, 22.7], [-12.69, 3.55, 24.23], [-10.1, 1.9, 24.24], [-14.54, 3.42, 24.2], [-11.97, 1.86, 24.3], [-9.3, 4.14, 43.13], [-7.4, 5.42, 43.33], [-7.39, 2.86, 43.32], [-7.39, 1.42, 41.5], [-9.3, 2.75, 41.36], [-9.3, 0.09, 41.36], [-9.3, 4.14, 39.49], [-7.39, 0.06, 39.53], [-7.39, 2.78, 39.53], [-7.39, 1.42, 37.64], [-9.3, 2.78, 37.64], [-9.3, 0.06, 37.64], [-9.3, 4.14, 35.75], [-7.39, 0.06, 35.75], [-7.39, 2.78, 35.75], [-7.39, 1.42, 33.86], [-9.3, 2.78, 33.86], [-9.3, 0.06, 33.86], [-9.3, 4.14, 31.97], [-7.39, 0.06, 31.97], [-7.39, 2.78, 31.97], [-7.42, 1.41, 30.1], [-9.33, 2.79, 30.12], [-9.33, 0.07, 30.01], [-9.3, 4.11, 28.2], [-7.41, 5.38, 28.14], [-7.74, 2.59, 28.07], [-7.3, 1.22, 26.27], [-7.17, 4.4, 25.75], [-9.67, 1.11, 25.78], [-13.12, 4.14, 43.13], [-11.21, 5.42, 43.33], [-11.21, 2.86, 43.32], [-11.21, 1.42, 41.5], [-13.12, 2.75, 41.36], [-13.12, 0.09, 41.36], [-13.12, 4.14, 39.49], [-11.21, 0.06, 39.53], [-11.21, 2.78, 39.53], [-11.21, 1.42, 37.64], [-13.12, 2.78, 37.64], [-13.12, 0.06, 37.64], [-13.12, 4.14, 35.75], [-11.21, 0.06, 35.75], [-11.21, 2.78, 35.75], [-11.21, 1.42, 33.86], [-13.12, 2.78, 33.86], [-13.12, 0.06, 33.86], [-13.12, 4.14, 31.97], [-11.21, 0.06, 31.97], [-11.21, 2.78, 31.97], [-11.16, 1.44, 30.13], [-13.13, 2.74, 30.12], [-13.1, 0.12, 30.03], [-12.84, 4.08, 28.38], [-11.19, 0.07, 28.05], [-11.06, 2.73, 28.07], [-12.13, 1.24, 26.35], [-12.43, 4.36, 25.82], [-13.7, 2.33, 27.47], [-1.67, 4.14, 43.13], [-15.03, 5.42, 43.33], [-15.02, 2.86, 43.32], [-15.03, 1.42, 41.5], [-1.67, 2.75, 41.36], [-1.67, 0.09, 41.36], [-1.67, 4.14, 39.49], [-15.03, 0.06, 39.53], [-15.03, 2.78, 39.53], [-15.03, 1.42, 37.64], [-1.67, 2.78, 37.64], [-1.67, 0.06, 37.64], [-1.67, 4.14, 35.75], [-15.03, 0.06, 35.75], [-15.03, 2.78, 35.75], [-15.03, 1.42, 33.86], [-1.67, 2.78, 33.86], [-1.67, 0.06, 33.86], [-1.67, 4.14, 31.97], [-15.03, 0.06, 31.97], [-15.03, 2.78, 31.97], [-15.01, 1.4, 30.14], [-1.54, 2.79, 30.12], [-1.68, 0.17, 30.06], [-1.89, 4.17, 28.4], [-1.07, 2.42, 27.35], [-14.99, 4.92, 28.15], [-15.08, 3.96, 26.17], [-2.09, 4.45, 25.75], [-14.7, 0.79, 25.56], [-5.49, 4.14, 43.13], [-3.58, 5.42, 43.33], [-3.58, 2.86, 43.32], [-3.58, 1.42, 41.5], [-5.49, 2.75, 41.36], [-5.49, 0.09, 41.36], [-5.49, 4.14, 39.49], [-3.58, 0.06, 39.53], [-3.58, 2.78, 39.53], [-3.58, 1.42, 37.64], [-5.49, 2.78, 37.64], [-5.49, 0.06, 37.64], [-5.49, 4.14, 35.75], [-3.58, 0.06, 35.75], [-3.58, 2.78, 35.75], [-3.58, 1.42, 33.86], [-5.49, 2.78, 33.86], [-5.49, 0.06, 33.86], [-5.49, 4.14, 31.97], [-3.58, 0.06, 31.97], [-3.58, 2.78, 31.97], [-3.66, 1.42, 30.13], [-5.58, 2.75, 30.02], [-5.48, 0.01, 29.97], [-5.54, 4.04, 28.1], [-3.6, 0.07, 28.01], [-3.53, 2.74, 28.32], [-2.88, 1.47, 26.35], [-5.45, 2.41, 26.79], [-4.67, 0.6, 25.37]], "relaxed_positions_A": [[-5.21, 4.7, 7.25], [-7.75, 0.74, 7.25], [-7.02, 4.48, 7.07], [-9.56, 0.95, 7.07], [-7.63, 3.6, 8.58], [-5.08, 1.84, 8.58], [-9.52, 3.59, 8.61], [-6.97, 1.85, 8.61], [-5.09, 4.53, 10.21], [-7.63, 0.91, 10.21], [-7.05, 4.48, 10.18], [-9.6, 0.95, 10.18], [-7.63, 3.62, 11.76], [-5.09, 1.82, 11.76], [-9.53, 3.58, 11.76], [-6.98, 1.85, 11.76], [-5.09, 4.52, 13.33], [-7.63, 0.92, 13.33], [-7.05, 4.49, 13.33], [-9.6, 0.94, 13.33], [-7.63, 3.62, 14.9], [-5.09, 1.82, 14.9], [-9.52, 3.58, 14.9], [-6.98, 1.85, 14.9], [-5.09, 4.52, 16.47], [-7.63, 0.92, 16.47], [-7.05, 4.49, 16.47], [-9.6, 0.94, 16.47], [-7.63, 3.62, 18.04], [-5.09, 1.82, 18.04], [-9.52, 3.58, 18.04], [-6.98, 1.85, 18.04], [-5.09, 4.51, 19.62], [-7.63, 0.91, 19.61], [-7.05, 4.49, 19.61], [-9.59, 0.94, 19.6], [-7.63, 3.62, 21.18], [-5.08, 1.8, 21.16], [-9.52, 3.58, 21.19], [-6.97, 1.85, 21.17], [-5.08, 4.48, 22.82], [-7.63, 0.9, 22.74], [-7.04, 4.5, 22.75], [-9.58, 0.93, 22.73], [-7.67, 3.6, 24.27], [-5.14, 1.85, 24.2], [-9.48, 3.58, 24.35], [-6.98, 1.88, 24.26], [-0.12, 4.7, 7.25], [-2.66, 0.74, 7.25], [-1.93, 4.48, 7.07], [-4.47, 0.95, 7.07], [-2.54, 3.6, 8.58], [-15.26, 1.84, 8.58], [-4.43, 3.59, 8.61], [-1.88, 1.85, 8.61], [-0.0, 4.53, 10.21], [-2.55, 0.91, 10.21], [-1.97, 4.48, 10.18], [-4.51, 0.95, 10.18], [-2.55, 3.62, 11.76], [-0.0, 1.82, 11.76], [-4.44, 3.58, 11.76], [-1.89, 1.85, 11.76], [-0.0, 4.52, 13.33], [-2.55, 0.92, 13.33], [-1.96, 4.49, 13.33], [-4.51, 0.94, 13.33], [-2.54, 3.62, 14.9], [-0.0, 1.82, 14.9], [-4.43, 3.58, 14.9], [-1.89, 1.85, 14.9], [-0.0, 4.52, 16.47], [-2.55, 0.92, 16.47], [-1.96, 4.49, 16.47], [-4.51, 0.94, 16.47], [-2.54, 3.62, 18.04], [-0.0, 1.82, 18.04], [-4.43, 3.58, 18.04], [-1.89, 1.85, 18.04], [-15.26, 4.51, 19.6], [-2.55, 0.91, 19.61], [-1.95, 4.49, 19.62], [-4.5, 0.93, 19.6], [-2.55, 3.61, 21.18], [-15.25, 1.79, 21.15], [-4.43, 3.57, 21.18], [-1.88, 1.84, 21.2], [-15.26, 4.47, 22.73], [-2.57, 0.91, 22.78], [-1.94, 4.5, 22.76], [-4.5, 0.9, 22.72], [-2.62, 3.58, 24.23], [-0.02, 1.73, 24.2], [-4.41, 3.5, 24.32], [-1.86, 1.88, 24.34], [-10.3, 4.7, 7.25], [-12.84, 0.74, 7.25], [-12.1, 4.48, 7.07], [-14.65, 0.95, 7.07], [-12.72, 3.6, 8.58], [-10.17, 1.84, 8.58], [-14.61, 3.59, 8.61], [-12.06, 1.85, 8.61], [-10.18, 4.53, 10.21], [-12.72, 0.91, 10.21], [-12.14, 4.48, 10.18], [-14.68, 0.95, 10.18], [-12.72, 3.62, 11.76], [-10.18, 1.82, 11.76], [-14.61, 3.58, 11.76], [-12.07, 1.85, 11.76], [-10.18, 4.52, 13.33], [-12.72, 0.92, 13.33], [-12.14, 4.49, 13.33], [-14.68, 0.94, 13.33], [-12.72, 3.62, 14.9], [-10.18, 1.82, 14.9], [-14.61, 3.58, 14.9], [-12.06, 1.85, 14.9], [-10.18, 4.52, 16.47], [-12.72, 0.92, 16.47], [-12.14, 4.49, 16.47], [-14.68, 0.94, 16.47], [-12.72, 3.62, 18.04], [-10.18, 1.82, 18.04], [-14.61, 3.58, 18.04], [-12.06, 1.85, 18.04], [-10.17, 4.52, 19.62], [-12.71, 0.91, 19.61], [-12.13, 4.49, 19.61], [-14.67, 0.93, 19.59], [-12.7, 3.61, 21.17], [-10.16, 1.81, 21.18], [-14.59, 3.55, 21.16], [-12.06, 1.84, 21.19], [-10.13, 4.51, 22.82], [-12.69, 0.89, 22.77], [-12.11, 4.49, 22.75], [-14.66, 0.86, 22.7], [-12.69, 3.55, 24.23], [-10.11, 1.88, 24.24], [-14.54, 3.42, 24.21], [-11.98, 1.86, 24.3], [-9.3, 4.37, 42.97], [-7.4, 5.65, 43.17], [-7.39, 3.1, 43.17], [-7.4, 1.66, 41.34], [-9.3, 2.98, 41.2], [-9.31, 0.33, 41.2], [-9.3, 4.37, 39.33], [-7.4, 0.3, 39.37], [-7.4, 3.01, 39.37], [-7.4, 1.66, 37.48], [-9.3, 3.01, 37.48], [-9.3, 0.3, 37.48], [-9.3, 4.37, 35.59], [-7.4, 0.3, 35.59], [-7.4, 3.01, 35.59], [-7.4, 1.66, 33.7], [-9.3, 3.01, 33.7], [-9.3, 0.3, 33.7], [-9.3, 4.37, 31.81], [-7.4, 0.3, 31.81], [-7.4, 3.01, 31.81], [-7.35, 1.61, 29.77], [-9.33, 3.03, 30.02], [-9.31, 0.26, 29.86], [-9.37, 4.22, 27.99], [-7.39, 5.18, 28.12], [-8.45, 2.27, 27.83], [-7.4, 1.17, 26.23], [-7.03, 4.3, 25.77], [-9.73, 0.98, 25.72], [-13.12, 4.37, 42.97], [-11.21, 5.65, 43.17], [-11.21, 3.1, 43.17], [-11.21, 1.66, 41.34], [-13.12, 2.98, 41.2], [-13.12, 0.33, 41.2], [-13.12, 4.37, 39.33], [-11.21, 0.3, 39.37], [-11.21, 3.01, 39.37], [-11.21, 1.66, 37.48], [-13.12, 3.01, 37.48], [-13.12, 0.3, 37.48], [-13.12, 4.37, 35.59], [-11.21, 0.3, 35.59], [-11.21, 3.01, 35.59], [-11.21, 1.66, 33.7], [-13.12, 3.01, 33.7], [-13.12, 0.3, 33.7], [-13.12, 4.37, 31.81], [-11.21, 0.3, 31.81], [-11.21, 3.01, 31.81], [-11.1, 1.61, 29.96], [-13.12, 2.87, 30.09], [-13.12, 0.25, 29.9], [-12.88, 4.14, 28.3], [-11.23, 0.13, 28.0], [-11.15, 2.8, 27.98], [-12.17, 1.29, 26.33], [-12.48, 4.33, 25.86], [-13.73, 2.2, 27.68], [-1.67, 4.37, 42.97], [-15.03, 5.65, 43.17], [-15.03, 3.1, 43.17], [-15.03, 1.66, 41.34], [-1.67, 2.98, 41.2], [-1.67, 0.33, 41.2], [-1.67, 4.37, 39.33], [-15.03, 0.3, 39.37], [-15.03, 3.01, 39.37], [-15.03, 1.66, 37.48], [-1.67, 3.01, 37.48], [-1.67, 0.3, 37.48], [-1.67, 4.37, 35.59], [-15.03, 0.3, 35.59], [-15.03, 3.01, 35.59], [-15.03, 1.66, 33.7], [-1.67, 3.01, 33.7], [-1.67, 0.3, 33.7], [-1.67, 4.37, 31.81], [-15.03, 0.3, 31.81], [-15.03, 3.01, 31.81], [-15.01, 1.58, 29.8], [-1.64, 2.89, 30.05], [-1.67, 0.31, 29.9], [-1.92, 4.22, 28.32], [-0.99, 2.38, 27.5], [-15.02, 4.91, 28.12], [-15.07, 3.92, 26.16], [-2.06, 4.43, 25.78], [-14.72, 0.81, 25.58], [-5.49, 4.37, 42.97], [-3.58, 5.65, 43.17], [-3.58, 3.1, 43.17], [-3.58, 1.66, 41.34], [-5.49, 2.98, 41.2], [-5.49, 0.33, 41.2], [-5.49, 4.37, 39.33], [-3.58, 0.3, 39.37], [-3.58, 3.01, 39.37], [-3.58, 1.66, 37.48], [-5.49, 3.01, 37.48], [-5.49, 0.3, 37.48], [-5.49, 4.37, 35.59], [-3.58, 0.3, 35.59], [-3.58, 3.01, 35.59], [-3.58, 1.66, 33.7], [-5.49, 3.01, 33.7], [-5.49, 0.3, 33.7], [-5.49, 4.37, 31.81], [-3.58, 0.3, 31.81], [-3.58, 3.01, 31.81], [-3.73, 1.63, 29.92], [-5.51, 3.07, 29.93], [-5.48, 0.27, 29.9], [-5.46, 4.14, 27.73], [-3.6, 0.13, 27.95], [-3.56, 2.82, 27.96], [-2.7, 1.37, 26.27], [-5.96, 2.02, 27.68], [-4.75, 0.83, 25.59]], "largest_force_eV_per_A": 0.072}, "notes_on_the_results": {"warnings": ["The joined cell has rearranged, moving an atom of F in CdF₂ by 2.6 Å, and another search could end elsewhere."]}, "run_times": ["structure search with the learned potential PET-MAD and D3 (264 atoms): 1,237 s on 16 vCPUs (AMD EPYC).", "r²SCAN+rVV10 potentials and edges of a bulk crystal in our DFT code, 2 runs (3 to 8 atoms): 5 to 8 s each on 16 vCPUs (AMD EPYC).", "HSE06 band edges of a bulk crystal in our DFT code, 2 runs (3 to 8 atoms): 5 to 7 s each on 16 vCPUs (AMD EPYC).", "r²SCAN+rVV10 relaxation of a slab in our DFT code, 6 runs (120 to 264 atoms): 117 to 3,956 s each on 16 vCPUs (AMD EPYC, Intel Xeon).", "r²SCAN+rVV10 single point of a slab in our DFT code, 5 runs (120 to 264 atoms): 48 to 572 s each on 16 vCPUs (AMD EPYC, Intel Xeon)."]}